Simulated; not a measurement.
{"series": "Paramagnetic C on a cation's site, where that cation's formal charge and the defect's charge add to +1, with S = 1/2", "what_changes": "the host or the site, and with them perhaps the atom that holds the spin", "about": "These values are gathered from the members' own records, and the series may have further members that aren't given here. A pair of members is compared in the methods that have both. The methods disagree on it if two put it in opposite orders, each by more than any stated margin, and it's otherwise too close to tell if one is within that margin. Signs are counted likewise. A percentage is null where the mean size is within the margin. Agreement between methods doesn't show that they're right.", "quantities": [{"quantity": "the isotropic hyperfine coupling of ¹³C, in MHz", "methods_and_checks": ["These are calculated by DFT in VASP, in HSE06, a dielectric-dependent PBE0, r²SCAN and PBEsol, all at HSE06's static structure, with no spin–orbit coupling. Even in the hybrids, a small isotropic part can be off by tens of per cent or more for that reason, as each record's tests on radicals show. Each cell has one k-point. For the same spin density a coupling goes as 1/S. Against measured couplings, HSE06's median error in size was 7% for nuclei other than transition-metal guests' own, which passed our check, and 39% for those, which missed it: d³ and d⁵ ions were too small, and the d⁷ and d⁸ ions of Co, Ni and Cu too large."], "members": [{"member": "C_Al(-2) in wurtzite AlN", "note": "never the lowest charge", "HSE06": 257.0, "DD-PBE0": 255.0, "r²SCAN": 324.0, "PBEsol": 208.0}, {"member": "C_Si(-3) in β-Si₃N₄", "note": "never the lowest charge", "HSE06": 201.0, "DD-PBE0": 200.0, "r²SCAN": 262.0, "PBEsol": 159.0}], "agreement": {"margin": 1.0, "all methods": {"on_each_member's_sign": {"agree": 2, "disagree": 0}, "on_each_pair's_order": {"agree": 1, "disagree": 0}}, "DD-PBE0 against HSE06": {"on_each_member's_sign": {"agree": 2, "disagree": 0}, "on_each_pair's_order": {"agree": 1, "disagree": 0}, "mean_difference": -1.5, "mean_absolute_difference_as_percent_of_the_mean_size": 0.7, "mean_absolute_difference_in_changes_between_members_as_percent_of_their_mean_size": 1.8}, "r²SCAN against HSE06": {"on_each_member's_sign": {"agree": 2, "disagree": 0}, "on_each_pair's_order": {"agree": 1, "disagree": 0}, "mean_difference": 64.0, "mean_absolute_difference_as_percent_of_the_mean_size": 27.9, "mean_absolute_difference_in_changes_between_members_as_percent_of_their_mean_size": 10.7}, "PBEsol against HSE06": {"on_each_member's_sign": {"agree": 2, "disagree": 0}, "on_each_pair's_order": {"agree": 1, "disagree": 0}, "mean_difference": -45.5, "mean_absolute_difference_as_percent_of_the_mean_size": 19.9, "mean_absolute_difference_in_changes_between_members_as_percent_of_their_mean_size": 12.5}}}, {"quantity": "the net spin in the space that is nearer to the guest than to any other atom, in electrons", "methods_and_checks": ["These are calculated by DFT in VASP, in HSE06, a dielectric-dependent PBE0, r²SCAN and PBEsol, all at HSE06's static structure, with no spin–orbit coupling. Even in the hybrids, a small isotropic part can be off by tens of per cent or more for that reason, as each record's tests on radicals show. Each cell has one k-point. For the same spin density a coupling goes as 1/S. Against measured couplings, HSE06's median error in size was 7% for nuclei other than transition-metal guests' own, which passed our check, and 39% for those, which missed it: d³ and d⁵ ions were too small, and the d⁷ and d⁸ ions of Co, Ni and Cu too large."], "members": [{"member": "C_Al(-2) in wurtzite AlN", "note": "never the lowest charge", "HSE06": 0.696, "DD-PBE0": 0.695, "r²SCAN": 0.695, "PBEsol": 0.636}, {"member": "C_Si(-3) in β-Si₃N₄", "note": "never the lowest charge", "HSE06": 0.693, "DD-PBE0": 0.694, "r²SCAN": 0.694, "PBEsol": 0.615}], "agreement": {"margin": 0.02, "all methods": {"on_each_member's_sign": {"agree": 2, "disagree": 0}, "on_each_pair's_order": {"agree": 0, "disagree": 0, "too_close_to_tell": 1}}, "DD-PBE0 against HSE06": {"on_each_member's_sign": {"agree": 2, "disagree": 0}, "on_each_pair's_order": {"agree": 0, "disagree": 0, "too_close_to_tell": 1}, "mean_difference": 0.0, "mean_absolute_difference_as_percent_of_the_mean_size": 0.1, "mean_absolute_difference_in_changes_between_members_as_percent_of_their_mean_size": null}, "r²SCAN against HSE06": {"on_each_member's_sign": {"agree": 2, "disagree": 0}, "on_each_pair's_order": {"agree": 0, "disagree": 0, "too_close_to_tell": 1}, "mean_difference": 0.0, "mean_absolute_difference_as_percent_of_the_mean_size": 0.1, "mean_absolute_difference_in_changes_between_members_as_percent_of_their_mean_size": null}, "PBEsol against HSE06": {"on_each_member's_sign": {"agree": 2, "disagree": 0}, "on_each_pair's_order": {"agree": 0, "disagree": 0, "too_close_to_tell": 1}, "mean_difference": -0.069, "mean_absolute_difference_as_percent_of_the_mean_size": 9.9, "mean_absolute_difference_in_changes_between_members_as_percent_of_their_mean_size": null}}}]}